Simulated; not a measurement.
{"material": "P6₃/mmc BN(0001) on P-3m1 Tm₂O₂S(0001)", "family": "junctions of semiconductors and insulators", "design": {"substrate": "Tm2O2S", "film": "BN", "fit": 1}, "method": "One abrupt interface between two stoichiometric slabs in vacuum, at 0 K, with the film strained to the substrate. Indices are on the axes of each space group's standard setting. Each crystal was relaxed beforehand in r²SCAN+rVV10 in VASP. The learned potential PET-MAD ranked its faces and endings, and with D3 chose the arrangement, and but for magnetic metals and some other magnets set the film's thinning and inner displacements and each slab's far face, which DFT holds as they are. r²SCAN+rVV10 in our DFT code (PAW, 480 eV, dipole correction) relaxed up to 6 Å on each side of the interface, and the same atoms of each slab alone, for up to three pairs of endings. The values are those of the pair with the highest work of separation less the cost of its two cuts, which is the potential's less what the bare slabs gain in DFT. Band edges are those of the unstrained bulk crystals in HSE06, plus any spin–orbit shift from r²SCAN in VASP, lined up by the atoms' potentials in each slab's middle, and followed to the interface along any field there.", "check_against_measurements": {"summary": "The valence offsets were compared with published measurements on 103 pairs, whatever face was measured, and the conduction offsets on 40, many of them derived from measured gaps. They were 0.91 and 0.93 eV off (root mean square). Half of the valence offsets were within 0.38 eV, but 19 missed by over 1 eV, and the worst by 3.9 eV. Sorted afterwards, those with a face that is said to be made neutral by a partly filled plane, or with a warning of a field, did no better than predicting no change, and those with a gap of over 6 eV were about 1.2 eV off. The work and the dipole are unchecked. About a fifth of the library was added after this comparison: most of its magnets, ordered alloys and semimetals, every crystal of over 24 atoms, and those with Pr, Nd or a noble gas.", "properties": {"valence offset": {"bar": "missed, with a mean error in a change of 0.92 eV, against a bar of 0.35 and 1.76 for predicting no change", "least_change_taken_as_resolved": "0.95 eV"}, "conduction offset": {"bar": "missed, with a mean error in a change of 0.70 eV, against a bar of 0.35 and 1.42 for predicting no change", "least_change_taken_as_resolved": "0.95 eV"}}}, "known_limit": "Where our DFT code holds a lanthanide's 4f shell in the core, it uses pslibrary's PAW files with an added f projector. That projector was set by agreement with VASP, so a repeat in VASP isn't wholly independent.", "warnings": ["The 4f electrons of Tm are held in the core, as for a trivalent atom, by pslibrary's PAW files with an added f projector that was set by agreement with VASP.", "Nothing tests how far the two crystals would react in time, or whether this interface could be grown. Other faces, endings or oxygen contents can give very different values."], "caution": "Some of these results are doubtful; see the notes after them.", "substrate": {"formula": "Tm2O2S", "space_group": "P-3m1", "lattice_lengths_A": [3.705, 3.705, 6.474], "face": "(0001)", "cells_in_the_ending": 1, "outer_planes_before_relaxing": "O, Tm at 0.6 Å, S at 2.4 Å", "on_the_relaxed_bare_face": "each element's outermost atom lies at a depth of 0.0 Å for O, 0.6 Å for Tm and 2.4 Å for S", "hse06_gap_eV": 4.13, "r2scan_rvv10_gap_without_spin_orbit_coupling_eV": 3.45, "spin_orbit_coupling_included": true, "bare_ionisation_energy_eV": 5.89, "bare_electron_affinity_eV": 1.76}, "film": {"formula": "BN", "space_group": "P6_3/mmc", "lattice_lengths_A": [2.502, 2.502, 6.471], "face": "(0001)", "cells_in_the_ending": 1, "outer_planes_before_relaxing": "BN, BN at 3.2 Å", "on_the_relaxed_bare_face": "each element's outermost atom lies at a depth of 0.0 Å for B and 0.0 Å for N", "note": "The lattice lengths are the unstrained crystal's, and the bare levels the strained film's.", "hse06_gap_eV": 5.52, "r2scan_rvv10_gap_without_spin_orbit_coupling_eV": 4.72, "spin_orbit_coupling_included": false, "bare_ionisation_energy_eV": 6.43, "bare_electron_affinity_eV": 0.91}, "fit": "9 cells of BN(0001) on 4 of Tm₂O₂S(0001), with [1-210] along [11-20], in 47.6 Å² and 168 atoms; the film is strained by −1.3% and −1.3% in the plane and −0.8% along its normal", "values": {"valence_offset_eV": -0.85, "conduction_offset_eV": 0.54, "work_of_separation_J_per_m2": 0.39, "shortest_distance_across_A": 2.97, "interface_dipole_eV": -0.31, "alignment": "straddling (type I), with the lower conduction edge in Tm₂O₂S and the higher valence edge in Tm₂O₂S"}, "standard_errors": {}, "definitions": {"valence_offset_eV": "The film's valence edge less the substrate's.", "conduction_offset_eV": "The film's conduction edge less the substrate's.", "work_of_separation_J_per_m2": "The energy to part the interface into two relaxed slabs, with the film still strained.", "shortest_distance_across_A": "The shortest distance between an atom of the substrate and one of the film.", "interface_dipole_eV": "How far joining raises the film's levels against the substrate's, from where a common vacuum level puts them."}, "search": ["the learned potential PET-MAD, with D3's dispersion, relaxed 32 placings, and has a work of separation of 0.36 J/m² for this one", "Tm₂O₂S ends, before relaxing and in one cell of its face, in O, Tm at 0.6 Å, S at 2.4 Å", "BN ends, before relaxing and in one cell of its face, in BN, BN at 3.2 Å", "the potential has no spin, and was given Y in place of Tm"], "other_endings": [], "bonding": "shortest distance across 2.97 Å (B–O, the film's atom first); contacts within 1.17 times their covalent radii and 0.7 Å of both atoms' shortest: none", "structure": {"cell_A": [[7.411, 0.0, 0.0], [-3.705, 6.418, 0.0], [0.0, 0.0, 51.2]], "symbols": "O Tm S Tm O O Tm S Tm O O Tm S Tm O O Tm S Tm O O Tm S Tm O O Tm S Tm O O Tm S Tm O O Tm S Tm O O Tm S Tm O O Tm S Tm O O Tm S Tm O O Tm S Tm O B N B N B N B N B N B N B N B N B N B N B N B N B N B N B N B N B N B N B N B N B N B N B N B N B N B N B N B N B N B N B N B N B N B N B N B N B N B N B N B N B N B N B N B N B N B N B N B N B N B N B N B N B N B N", "substrate_atoms": 60, "positions_from_the_learned_potential_A": [[-0.0, 2.14, 6.73], [1.85, 1.07, 7.35], [7.41, 0.0, 9.25], [-0.0, 2.14, 11.14], [1.85, 1.07, 11.76], [0.0, 2.14, 13.43], [1.85, 1.07, 14.0], [0.0, 0.0, 15.83], [0.0, 2.14, 17.67], [1.85, 1.07, 18.23], [-0.0, 2.14, 19.98], [1.85, 1.07, 20.57], [7.41, 0.0, 22.46], [-0.0, 2.14, 24.34], [1.85, 1.07, 24.98], [-1.85, 5.35, 6.73], [-0.0, 4.28, 7.35], [5.56, 3.21, 9.25], [-1.86, 5.35, 11.14], [0.0, 4.28, 11.76], [-1.85, 5.35, 13.43], [0.0, 4.28, 14.0], [-1.85, 3.21, 15.83], [-1.85, 5.35, 17.67], [0.0, 4.28, 18.23], [-1.85, 5.35, 19.98], [-0.0, 4.28, 20.57], [5.55, 3.21, 22.46], [-1.85, 5.35, 24.35], [-0.0, 4.28, 24.98], [3.7, 2.14, 6.73], [5.56, 1.07, 7.35], [3.7, 0.0, 9.25], [3.7, 2.14, 11.14], [5.56, 1.07, 11.76], [3.71, 2.14, 13.43], [5.56, 1.07, 14.0], [3.71, 0.0, 15.83], [3.71, 2.14, 17.67], [5.56, 1.07, 18.23], [3.7, 2.14, 19.98], [5.56, 1.07, 20.57], [3.7, 0.0, 22.46], [3.7, 2.14, 24.36], [5.56, 1.07, 24.98], [1.85, 5.35, 6.73], [3.7, 4.28, 7.35], [1.85, 3.21, 9.25], [1.85, 5.35, 11.14], [3.71, 4.28, 11.76], [1.85, 5.35, 13.43], [3.71, 4.28, 14.0], [1.85, 3.21, 15.83], [1.85, 5.35, 17.67], [3.71, 4.28, 18.23], [1.85, 5.35, 19.98], [3.7, 4.28, 20.57], [1.85, 3.21, 22.46], [1.85, 5.35, 24.34], [3.7, 4.28, 24.98], [3.71, 3.59, 44.47], [3.71, 2.17, 44.47], [3.7, 2.14, 41.18], [3.7, 3.57, 41.18], [3.7, 3.58, 37.85], [3.7, 2.15, 37.85], [3.7, 2.15, 34.64], [3.7, 3.58, 34.64], [3.7, 3.57, 31.33], [3.7, 2.15, 31.34], [3.73, 2.15, 28.15], [3.73, 3.58, 28.13], [-2.47, 5.73, 44.47], [-2.47, 4.3, 44.47], [4.94, 4.28, 41.18], [-2.47, 5.7, 41.18], [-2.47, 5.72, 37.85], [-2.47, 4.29, 37.85], [-2.47, 4.29, 34.64], [-2.47, 5.72, 34.64], [-2.48, 5.71, 31.33], [4.93, 4.29, 31.33], [-2.45, 4.29, 28.05], [-2.45, 5.71, 28.0], [2.47, 1.45, 44.47], [2.47, 0.03, 44.47], [-1.24, 6.42, 41.18], [2.47, 1.43, 41.18], [2.47, 1.44, 37.85], [2.47, 0.01, 37.85], [2.47, 0.01, 34.64], [2.47, 1.44, 34.64], [2.46, 1.43, 31.33], [2.46, 0.01, 31.33], [2.49, 0.01, 28.05], [2.49, 1.44, 28.13], [-1.23, 3.59, 44.47], [-1.23, 2.17, 44.47], [6.17, 2.14, 41.18], [-1.24, 3.57, 41.18], [-1.24, 3.58, 37.85], [-1.24, 2.15, 37.85], [-1.24, 2.15, 34.64], [-1.24, 3.58, 34.64], [-1.24, 3.57, 31.33], [6.17, 2.15, 31.34], [-1.21, 2.15, 28.05], [-1.21, 3.58, 28.03], [0.0, 5.73, 44.47], [0.0, 4.3, 44.47], [-0.0, 4.28, 41.18], [-0.0, 5.7, 41.18], [-0.0, 5.72, 37.85], [-0.0, 4.29, 37.85], [-0.0, 4.29, 34.64], [-0.0, 5.72, 34.64], [-0.01, 5.71, 31.33], [-0.01, 4.29, 31.33], [0.02, 4.29, 28.0], [0.02, 5.72, 28.03], [4.94, 1.45, 44.47], [4.94, 0.03, 44.47], [1.23, 6.42, 41.18], [4.94, 1.43, 41.18], [4.94, 1.44, 37.85], [4.94, 0.01, 37.85], [4.94, 0.01, 34.64], [4.94, 1.44, 34.64], [4.93, 1.43, 31.34], [4.93, 0.01, 31.33], [4.96, 0.01, 28.05], [4.97, 1.44, 28.13], [1.24, 3.59, 44.47], [1.24, 2.17, 44.47], [1.23, 2.14, 41.18], [1.23, 3.57, 41.18], [1.23, 3.58, 37.85], [1.23, 2.15, 37.85], [1.23, 2.15, 34.64], [1.23, 3.58, 34.64], [1.23, 3.57, 31.33], [1.23, 2.15, 31.33], [1.26, 2.15, 28.05], [1.26, 3.57, 28.03], [2.47, 5.73, 44.47], [2.47, 4.3, 44.47], [2.47, 4.28, 41.18], [2.47, 5.7, 41.18], [2.47, 5.72, 37.85], [2.47, 4.29, 37.85], [2.47, 4.29, 34.64], [2.47, 5.72, 34.64], [2.46, 5.71, 31.33], [2.46, 4.29, 31.33], [2.5, 4.29, 28.05], [2.49, 5.71, 28.0], [0.0, 1.45, 44.47], [0.0, 0.03, 44.47], [3.7, 6.42, 41.18], [-0.0, 1.43, 41.18], [-0.0, 1.44, 37.85], [-0.0, 0.01, 37.85], [-0.0, 0.01, 34.64], [-0.0, 1.44, 34.64], [-0.01, 1.43, 31.33], [7.4, 0.01, 31.32], [0.02, 0.01, 28.0], [0.02, 1.44, 28.0]], "relaxed_positions_A": [[-0.0, 2.14, 6.73], [1.85, 1.07, 7.35], [7.41, 0.0, 9.25], [-0.0, 2.14, 11.14], [1.85, 1.07, 11.76], [0.0, 2.14, 13.43], [1.85, 1.07, 14.0], [0.0, 0.0, 15.83], [0.0, 2.14, 17.67], [1.85, 1.07, 18.23], [0.0, 2.14, 19.9], [1.85, 1.07, 20.47], [7.41, -0.0, 22.32], [0.0, 2.14, 24.16], [1.86, 1.07, 24.73], [-1.85, 5.35, 6.73], [-0.0, 4.28, 7.35], [5.56, 3.21, 9.25], [-1.86, 5.35, 11.14], [0.0, 4.28, 11.76], [-1.85, 5.35, 13.43], [0.0, 4.28, 14.0], [-1.85, 3.21, 15.83], [-1.85, 5.35, 17.67], [0.0, 4.28, 18.23], [-1.85, 5.35, 19.9], [0.0, 4.28, 20.47], [5.56, 3.21, 22.31], [-1.85, 5.35, 24.16], [0.0, 4.28, 24.74], [3.7, 2.14, 6.73], [5.56, 1.07, 7.35], [3.7, 0.0, 9.25], [3.7, 2.14, 11.14], [5.56, 1.07, 11.76], [3.71, 2.14, 13.43], [5.56, 1.07, 14.0], [3.71, 0.0, 15.83], [3.71, 2.14, 17.67], [5.56, 1.07, 18.23], [3.71, 2.14, 19.91], [5.56, 1.07, 20.47], [3.71, -0.0, 22.31], [3.71, 2.14, 24.14], [5.56, 1.07, 24.73], [1.85, 5.35, 6.73], [3.7, 4.28, 7.35], [1.85, 3.21, 9.25], [1.85, 5.35, 11.14], [3.71, 4.28, 11.76], [1.85, 5.35, 13.43], [3.71, 4.28, 14.0], [1.85, 3.21, 15.83], [1.85, 5.35, 17.67], [3.71, 4.28, 18.23], [1.85, 5.35, 19.9], [3.71, 4.28, 20.47], [1.85, 3.21, 22.31], [1.85, 5.35, 24.16], [3.71, 4.27, 24.73], [3.71, 3.58, 44.13], [3.71, 2.16, 44.13], [3.71, 2.13, 40.84], [3.71, 3.56, 40.84], [3.71, 3.57, 37.51], [3.71, 2.14, 37.51], [3.71, 2.14, 34.3], [3.71, 3.57, 34.3], [3.71, 3.58, 31.08], [3.71, 2.15, 31.08], [3.72, 2.15, 27.89], [3.72, 3.58, 27.86], [-2.46, 5.72, 44.13], [-2.46, 4.3, 44.13], [4.94, 4.27, 40.84], [-2.47, 5.7, 40.84], [-2.47, 5.71, 37.51], [-2.47, 4.28, 37.51], [-2.47, 4.28, 34.3], [-2.47, 5.71, 34.3], [-2.47, 5.71, 31.07], [4.94, 4.29, 31.08], [-2.46, 4.29, 27.76], [-2.46, 5.71, 27.68], [2.48, 1.44, 44.13], [2.48, 0.02, 44.13], [-1.23, 6.41, 40.84], [2.47, 1.42, 40.84], [2.47, 1.43, 37.51], [2.47, 0.01, 37.51], [2.47, 0.01, 34.3], [2.47, 1.43, 34.3], [2.47, 1.44, 31.08], [2.47, 0.01, 31.08], [2.48, 0.01, 27.76], [2.48, 1.44, 27.85], [-1.23, 3.58, 44.13], [-1.23, 2.16, 44.13], [6.18, 2.13, 40.84], [-1.23, 3.56, 40.84], [-1.24, 3.57, 37.51], [-1.24, 2.14, 37.51], [-1.24, 2.14, 34.3], [-1.24, 3.57, 34.3], [-1.23, 3.58, 31.08], [6.18, 2.15, 31.08], [-1.23, 2.15, 27.76], [-1.23, 3.57, 27.75], [0.01, 5.72, 44.13], [0.01, 4.3, 44.13], [0.0, 4.27, 40.84], [0.0, 5.7, 40.84], [-0.0, 5.71, 37.51], [-0.0, 4.28, 37.51], [-0.0, 4.28, 34.3], [-0.0, 5.71, 34.3], [0.0, 5.71, 31.08], [0.0, 4.29, 31.08], [0.01, 4.29, 27.71], [0.01, 5.72, 27.74], [4.95, 1.44, 44.13], [4.95, 0.02, 44.13], [1.24, 6.41, 40.84], [4.94, 1.42, 40.84], [4.94, 1.43, 37.51], [4.94, 0.01, 37.51], [4.94, 0.01, 34.3], [4.94, 1.43, 34.3], [4.94, 1.44, 31.08], [4.94, 0.01, 31.08], [4.95, 0.01, 27.76], [4.95, 1.44, 27.86], [1.24, 3.58, 44.13], [1.24, 2.16, 44.13], [1.24, 2.13, 40.84], [1.24, 3.56, 40.84], [1.24, 3.57, 37.51], [1.24, 2.14, 37.51], [1.24, 2.14, 34.3], [1.24, 3.57, 34.3], [1.24, 3.58, 31.08], [1.24, 2.15, 31.08], [1.25, 2.15, 27.76], [1.25, 3.57, 27.74], [2.48, 5.72, 44.13], [2.48, 4.3, 44.13], [2.47, 4.27, 40.84], [2.47, 5.7, 40.84], [2.47, 5.71, 37.51], [2.47, 4.28, 37.51], [2.47, 4.28, 34.3], [2.47, 5.71, 34.3], [2.47, 5.71, 31.07], [2.47, 4.29, 31.08], [2.48, 4.29, 27.76], [2.48, 5.71, 27.68], [0.01, 1.44, 44.13], [0.01, 0.02, 44.13], [3.71, 6.41, 40.84], [0.0, 1.42, 40.84], [-0.0, 1.43, 37.51], [-0.0, 0.01, 37.51], [-0.0, 0.01, 34.3], [-0.0, 1.43, 34.3], [0.0, 1.44, 31.07], [7.41, 0.01, 31.07], [0.01, 0.01, 27.67], [0.01, 1.44, 27.67]], "largest_force_eV_per_A": 0.019}, "notes_on_the_results": {"warnings": ["The slab of Tm₂O₂S carries a field, by which its levels are put 0.16 eV higher at the interface than in its middle. The values are less sure for that."]}, "run_times": ["structure search with the learned potential PET-MAD and D3 (168 atoms): 515 s on 16 vCPUs (Intel Xeon).", "r²SCAN+rVV10 potentials and edges of a bulk crystal in our DFT code, 2 runs (4 to 5 atoms): 3 to 8 s each on 16 vCPUs (AMD EPYC, Intel Xeon).", "HSE06 band edges of a bulk crystal in our DFT code (5 atoms): 21 s on 16 vCPUs (AMD EPYC).", "HSE06 band edges of a bulk crystal in our DFT code (4 atoms): 4 s on 16 vCPUs (AMD EPYC).", "r²SCAN+rVV10 relaxation of a slab in our DFT code, 3 runs (60 to 168 atoms): 65 to 1,701 s each on 16 vCPUs (AMD EPYC, Intel Xeon).", "r²SCAN+rVV10 single point of a slab in our DFT code, 3 runs (60 to 168 atoms): 19 to 266 s each on 16 vCPUs (AMD EPYC, Intel Xeon)."]}